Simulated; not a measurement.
{"series": "Ordered monolayers: R = pentafluorophenyl; bare Ru(0001); 2.65 molecules per nm²", "what_changes": "the head", "about": "These values are gathered from the members' own records, and the series may have further members that aren't given here. A pair of members is compared in the methods that have both. The methods disagree on it if two put it in opposite orders, each by more than any stated margin, and it's otherwise too close to tell if one is within that margin. Signs are counted likewise. A percentage is null where the mean size is within the margin. Agreement between methods doesn't show that they're right.", "quantities": [{"quantity": "the energy of the equation, per molecule, in eV", "methods_and_checks": ["Plane-wave PAW DFT in VASP 6.6.1, at 0 K with no vibrations. rev-vdW-DF2 relaxed the structures, and r²SCAN+rVV10, optB88-vdW and BEEF-vdW are single points on those. These calculations missed our marks against measured monolayers, as their changes of work function are off by 69 to 87%, mostly too negative, and their energies are unchecked. A second, harder search of 55 random layers found a packing over 0.1 eV lower for 3 of them, by up to 0.3 eV (16%). It moved their changes of work function, which depend strongly on the packing, by about 0.14 eV (12%) on average, and by up to 1.6 eV."], "members": [{"member": "R–COOH → RCOO* + ½ H₂", "note": "A ring has leant over, and binds the metal through its own carbons, so its values are unlike an upright layer's, which in BEEF-vdW is often the lower.", "rev-vdW-DF2": -2.25, "r²SCAN+rVV10": -2.6, "optB88-vdW": -2.25, "BEEF-vdW": -1.33}, {"member": "R–PO(OH)₂ → RPO₃H* + ½ H₂", "note": "A ring has leant over, and binds the metal through its own carbons, so its values are unlike an upright layer's, which in BEEF-vdW is often the lower.", "rev-vdW-DF2": -2.72, "r²SCAN+rVV10": -3.11, "optB88-vdW": -2.74, "BEEF-vdW": -1.53}, {"member": "R–SH → RS* + ½ H₂", "note": "A ring has leant over, and binds the metal through its own carbons, so its values are unlike an upright layer's, which in BEEF-vdW is often the lower.", "rev-vdW-DF2": -3.02, "r²SCAN+rVV10": -3.3, "optB88-vdW": -2.9, "BEEF-vdW": -2.15}], "agreement": {"margin": 0.1, "all methods": {"on_each_member's_sign": {"agree": 3, "disagree": 0}, "on_each_pair's_order": {"agree": 3, "disagree": 0}}, "r²SCAN+rVV10 against rev-vdW-DF2": {"on_each_member's_sign": {"agree": 3, "disagree": 0}, "on_each_pair's_order": {"agree": 3, "disagree": 0}, "mean_difference": -0.34, "mean_absolute_difference_as_percent_of_the_mean_size": 12.8, "mean_absolute_difference_in_changes_between_members_as_percent_of_their_mean_size": 14.3}, "optB88-vdW against rev-vdW-DF2": {"on_each_member's_sign": {"agree": 3, "disagree": 0}, "on_each_pair's_order": {"agree": 3, "disagree": 0}, "mean_difference": 0.0333, "mean_absolute_difference_as_percent_of_the_mean_size": 1.8, "mean_absolute_difference_in_changes_between_members_as_percent_of_their_mean_size": 18.2}, "BEEF-vdW against rev-vdW-DF2": {"on_each_member's_sign": {"agree": 3, "disagree": 0}, "on_each_pair's_order": {"agree": 3, "disagree": 0}, "mean_difference": 0.993, "mean_absolute_difference_as_percent_of_the_mean_size": 37.3, "mean_absolute_difference_in_changes_between_members_as_percent_of_their_mean_size": 41.6}}}, {"quantity": "the change of work function, in eV", "methods_and_checks": ["Plane-wave PAW DFT in VASP 6.6.1, at 0 K with no vibrations. rev-vdW-DF2 relaxed the structures, and r²SCAN+rVV10, optB88-vdW and BEEF-vdW are single points on those. These calculations missed our marks against measured monolayers, as their changes of work function are off by 69 to 87%, mostly too negative, and their energies are unchecked. A second, harder search of 55 random layers found a packing over 0.1 eV lower for 3 of them, by up to 0.3 eV (16%). It moved their changes of work function, which depend strongly on the packing, by about 0.14 eV (12%) on average, and by up to 1.6 eV."], "members": [{"member": "R–COOH → RCOO* + ½ H₂", "note": "A ring has leant over, and binds the metal through its own carbons, so its values are unlike an upright layer's, which in BEEF-vdW is often the lower.", "rev-vdW-DF2": 0.54, "r²SCAN+rVV10": 0.57, "optB88-vdW": 0.61, "BEEF-vdW": 0.78}, {"member": "R–PO(OH)₂ → RPO₃H* + ½ H₂", "note": "A ring has leant over, and binds the metal through its own carbons, so its values are unlike an upright layer's, which in BEEF-vdW is often the lower.", "rev-vdW-DF2": 0.54, "r²SCAN+rVV10": 0.61, "optB88-vdW": 0.62, "BEEF-vdW": 0.81}, {"member": "R–SH → RS* + ½ H₂", "note": "A ring has leant over, and binds the metal through its own carbons, so its values are unlike an upright layer's, which in BEEF-vdW is often the lower.", "rev-vdW-DF2": 0.28, "r²SCAN+rVV10": 0.3, "optB88-vdW": 0.35, "BEEF-vdW": 0.52}], "agreement": {"margin": 0.3, "all methods": {"on_each_member's_sign": {"agree": 2, "disagree": 0, "too_close_to_tell": 1}, "on_each_pair's_order": {"agree": 0, "disagree": 0, "too_close_to_tell": 3}}, "r²SCAN+rVV10 against rev-vdW-DF2": {"on_each_member's_sign": {"agree": 2, "disagree": 0, "too_close_to_tell": 1}, "on_each_pair's_order": {"agree": 0, "disagree": 0, "too_close_to_tell": 3}, "mean_difference": 0.04, "mean_absolute_difference_as_percent_of_the_mean_size": 8.8, "mean_absolute_difference_in_changes_between_members_as_percent_of_their_mean_size": null}, "optB88-vdW against rev-vdW-DF2": {"on_each_member's_sign": {"agree": 2, "disagree": 0, "too_close_to_tell": 1}, "on_each_pair's_order": {"agree": 0, "disagree": 0, "too_close_to_tell": 3}, "mean_difference": 0.0733, "mean_absolute_difference_as_percent_of_the_mean_size": 16.2, "mean_absolute_difference_in_changes_between_members_as_percent_of_their_mean_size": null}, "BEEF-vdW against rev-vdW-DF2": {"on_each_member's_sign": {"agree": 2, "disagree": 0, "too_close_to_tell": 1}, "on_each_pair's_order": {"agree": 0, "disagree": 0, "too_close_to_tell": 3}, "mean_difference": 0.25, "mean_absolute_difference_as_percent_of_the_mean_size": 55.1, "mean_absolute_difference_in_changes_between_members_as_percent_of_their_mean_size": null}}}]}